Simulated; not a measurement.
{"formula": "LiAc4PtO8", "space_group": "Cmmm", "property": "magnetic ground state among collinear orders", "method": {"name": "r²SCAN", "program": "dft", "known_error": "On insulators without a U in our tests, it told rightly whether a magnet has a net moment or is an antiferromagnet in 124 of 135, missed measured ordered moments by 0.4 μB on average, and gave an order to 9 of 22 that really have none."}, "notes": ["The moments are spins alone, and a site's is that within a sphere whose radius is about 0.4 of its atom's shortest bond.", "A label such as O2 counts that element's sites, in the structure's order.", "The values with spin–orbit coupling rest on a further run, with no atom moved and the spins started along c. All the others leave it out.", "With spin–orbit coupling a gap in r²SCAN is usually too narrow, so it needn't be nearer the real one than the gap without.", "The magnetic orders were compared without spin–orbit coupling, which is strong on Pt, and can change which is lowest."], "caution": "Some of these results are doubtful; see the notes after them.", "structure": {"cell": {"a": 5.857, "b": 13.137, "c": 5.861}, "sites": [["Li", "2a", 0, 0, 0], ["Pt", "2c", 0.5, 0, 0.5], ["Ac", "4i", 0, 0.3524, 0], ["Ac", "4j", 0, 0.1488, 0.5], ["O", "8m", 0.25, 0.25, 0.2482], ["O", "8o", 0.2578, 0, 0.2583]], "relaxed_in": "r²SCAN", "starting_structure": "a guess, made by putting other elements into another crystal's structure, and relaxing or resizing it with learned potentials"}, "values": {"magnetic_order": "antiferromagnetic", "kind_of_order_is_decided_in_this_method": true, "net_moment_μB_per_formula_unit": 0.0, "site_moments_μB": {"Pt": [0.37, -0.37], "O2": [0.1, -0.1]}, "with_spin_orbit": {"sizes_of_spin_moments_μB": {"Pt": 0.32}}, "without_it_on_the_same_k_points": {"sizes_of_spin_moments_μB": {"Pt": 0.37}}, "list_of_orders": [{"order": "the ground state's order (spins opposed in all of the Pt–Pt pairs at 5.86 Å and half at 7.19 Å)", "energy_meV_per_magnetic_atom": -13.2}, {"order": "spins opposed in half of the Pt–Pt pairs at 5.86 Å and half at 7.19 Å", "energy_meV_per_magnetic_atom": -7.3}, {"order": "spins opposed in half of the Pt–Pt pairs at 5.86 Å and all at 7.19 Å", "energy_meV_per_magnetic_atom": -6.5}, {"order": "spins opposed in half of the Pt–Pt pairs at 5.86 Å and none at 7.19 Å", "energy_meV_per_magnetic_atom": -6.4}, {"order": "parallel spins", "energy_meV_per_magnetic_atom": 0}]}, "ground_state": {"method": "r²SCAN", "program": "dft", "energy_above_hull_meV_per_atom": 0}, "notes_on_the_results": {"notes": ["By their coarse meshes of k-points, the list's energies can be several meV off.", "Spins are opposed in all of the Pt–Pt pairs at 5.86 Å and in half at 7.19 Å. The spins form alternating (111) layers, 4.0 Å apart.", "This is the lowest state found from seven collinear starts. The list's distances and energies, per Pt, are from rougher runs with fewer k-points, on the structure relaxed from parallel spins. With the full k-points, and relaxed only where that promised a gain, this state lies 13.0 meV per Pt below parallel spins. Relaxing this order promised next to no gain, so its structure is the one to which the parallel start relaxed. The list leaves out further states, from +0.2 up.", "The ground state's band edges weren't searched for again with spin–orbit coupling, so its gap with that may be too wide.", "Without a U, the gap in r²SCAN of a compound with moments on an open d shell can be several times too narrow."]}}